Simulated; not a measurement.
{"material": "Pm-3m CuAu₃(111) on R-3m Th₃N₄(0001)", "family": "metals on semiconductors and insulators", "design": {"substrate": "Th3N4", "film": "CuAu3", "fit": 1}, "method": "One abrupt interface between two stoichiometric slabs in vacuum, at 0 K, with the film strained to the substrate. Indices are on the axes of each space group's standard setting. Each crystal was relaxed beforehand in r²SCAN+rVV10 in VASP. The learned potential PET-MAD ranked its faces and endings, and with D3 chose the arrangement, and but for magnetic metals and some other magnets set the film's thinning and inner displacements and each slab's far face, which DFT holds as they are. r²SCAN+rVV10 in our DFT code (PAW, 480 eV, dipole correction) relaxed up to 6 Å on each side of the interface, and the same atoms of each slab alone, for up to three pairs of endings. The values are those of the pair with the highest work of separation less the cost of its two cuts, which is the potential's less what the bare slabs gain in DFT. Band edges are those of the unstrained bulk crystals in HSE06, plus any spin–orbit shift from r²SCAN in VASP, lined up by the atoms' potentials in each slab's middle, and followed to the interface along any field there.", "check_against_measurements": {"summary": "The barriers were compared with published measurements on 249 pairs, whatever face was measured and with a pair's two barriers related by its measured gap, and were 0.45 eV off for electrons and 0.53 for holes (root mean square), with the largest misses on wide gaps. Their differences between two substrates under one metal beat predicting none, though for electrons only narrowly without the gaps of over 5 eV, but those between two metals on one substrate didn't: they were 0.44 eV off against 0.38, though 70% of those measured at 0.2 eV or more had the right sign. The works were compared with those of 62 pairs, mostly from liquid drops on ceramics or glass and then raised by 28% (the median by which the solid metals' calculated surface energies exceed their liquids' measured surface tensions), and were 0.76 J/m² too high on average, most of all on nitrides, SiC and diamond, and their differences were worse than predicting none (1.04 against 0.54 J/m²). The dipole is unchecked. Where two metals' barriers were calculated to differ by 0.65 eV or more, the measured difference was typically a third of that, so a ranking of metals is the calculation's, and may not hold in real contacts. The 25 electron barriers that were calculated at 0.6 eV or less, with 1.5 eV or more for holes, were 0.5 eV too low on average. About a fifth of the library was added after this comparison: most of its magnets, ordered alloys and semimetals, every crystal of over 24 atoms, and those with Pr, Nd or a noble gas. Eleven electron barriers with those metals, seven of them Cr's, were then 0.77 eV off, or 0.43 without Cr on BN, which was 2.2 eV too low. Three more were stopped unfinished.", "properties": {"electron barrier": {"bar": "missed, with an error in a change of substrate of 0.63 eV, against a bar of 0.40 and 1.31 for predicting no change", "least_change_taken_as_resolved": "0.65 eV"}, "hole barrier": {"bar": "missed, with an error in a change of substrate of 0.80 eV, against a bar of 0.40 and 1.71 for predicting no change", "least_change_taken_as_resolved": "0.8 eV"}}, "failed": {"a barrier's change between two metals on one substrate": "an error of 0.44 eV, against a bar of 0.40 and 0.38 for predicting no change", "work of separation": "an error in a change of 1.04 J/m², against a bar of 0.45 and 0.54 for predicting no change"}}, "known_limit": "Against measurements of liquid metals on crystals with a gap, this method's works of separation did worse than predicting no change. They are those of ideal, clean faces, and can be many times the measured ones, above all on diamond, SiC and nitrides. Our DFT code often warns that a k-mesh, which is shifted off Γ, lacks the crystal's symmetry. For 107 bulk crystals with that warning, the HSE06 gaps were within 0.1 eV of VASP's. Its effect on the slabs is untested.", "warnings": ["Nothing tests how far the two crystals would react in time, or whether this interface could be grown. Other faces, endings or oxygen contents can give very different values."], "substrate": {"formula": "Th3N4", "space_group": "R-3m", "lattice_lengths_A": [3.872, 3.872, 27.299], "face": "(0001)", "cells_in_the_ending": 1, "outer_planes_before_relaxing": "N, Th at 0.6 Å, N at 2.4 Å", "on_the_relaxed_bare_face": "each element's outermost atom lies at a depth of 0.0 Å for N and 0.5 Å for Th", "hse06_gap_eV": 2.23, "r2scan_rvv10_gap_without_spin_orbit_coupling_eV": 1.74, "spin_orbit_coupling_included": true, "bare_ionisation_energy_eV": 4.82, "bare_electron_affinity_eV": 2.59}, "film": {"formula": "CuAu3", "space_group": "Pm-3m", "lattice_lengths_A": [3.999, 3.999, 3.999], "face": "(111)", "cells_in_the_ending": 1, "outer_planes_before_relaxing": "CuAu₃, CuAu₃ at 2.3 Å", "on_the_relaxed_bare_face": "each element's outermost atom lies at a depth of 0.0 Å for Au and 0.2 Å for Cu", "note": "The lattice lengths are the unstrained crystal's, and the bare levels the strained film's.", "bare_work_function_eV": 5.0}, "fit": "3 cells of CuAu₃(111) on 7 of Th₃N₄(0001), with [11-2] along [41-50], in 90.9 Å² and 158 atoms; the film is strained by +4.6% and +4.6% in the plane and −4.8% along its normal", "values": {"electron_barrier_eV": 1.26, "hole_barrier_eV": 0.98, "work_of_separation_J_per_m2": 1.37, "shortest_distance_across_A": 1.94, "interface_dipole_eV": 1.15}, "standard_errors": {}, "definitions": {"electron_barrier_eV": "The substrate's conduction edge less the Fermi level.", "hole_barrier_eV": "The Fermi level less the substrate's valence edge.", "work_of_separation_J_per_m2": "The energy to part the interface into two relaxed slabs, with the film still strained.", "shortest_distance_across_A": "The shortest distance between an atom of the substrate and one of the film.", "interface_dipole_eV": "How far joining raises the film's levels against the substrate's, from where a common vacuum level puts them."}, "search": ["the learned potential PET-MAD, with D3's dispersion, relaxed 32 placings, and has a work of separation of 1.57 J/m² for this one", "Th₃N₄ ends, before relaxing and in one cell of its face, in N, Th at 0.6 Å, N at 2.4 Å", "CuAu₃ ends, before relaxing and in one cell of its face, in CuAu₃, CuAu₃ at 2.3 Å"], "other_endings": [], "bonding": "shortest distance across 1.94 Å (Cu–N, the film's atom first); contacts within 1.17 times their covalent radii and 0.7 Å of both atoms' shortest: Cu–N 2.2 per nm² at 1.94–1.98 Å, Au–N 3.3 per nm² at 2.19–2.25 Å, Au–Th 11.0 per nm² at 3.10–3.88 Å, Cu–Th 1.1 per nm² at 3.29 Å", "structure": {"cell_A": [[-1.936, 10.06, 0.0], [-7.744, -6.707, 0.0], [0.0, 0.0, 40.96]], "symbols": "N Th N Th N Th N N Th N Th N Th N N Th N Th N Th N N Th N Th N Th N N Th N Th N Th N N Th N Th N Th N N Th N Th N Th N N Th N Th N Th N N Th N Th N Th N N Th N Th N Th N N Th N Th N Th N N Th N Th N Th N N Th N Th N Th N N Th N Th N Th N Cu Au Au Au Cu Au Au Au Cu Au Au Au Cu Au Au Au Cu Au Au Au Cu Au Au Au Cu Au Au Au Cu Au Au Au Cu Au Au Au Cu Au Au Au Cu Au Au Au Cu Au Au Au Cu Au Au Au Cu Au Au Au Cu Au Au Au", "substrate_atoms": 98, "positions_from_the_learned_potential_A": [[-3.89, -2.25, 6.81], [-5.82, -1.13, 7.38], [-3.87, -0.0, 9.2], [-3.89, -2.25, 10.41], [-5.81, -1.12, 11.59], [-3.87, -0.0, 13.44], [-3.87, -2.24, 14.01], [-3.87, -0.0, 15.89], [-3.87, -2.24, 16.46], [-5.81, -1.12, 18.31], [-5.82, -3.33, 19.46], [-4.15, -2.08, 20.72], [-5.7, -1.09, 22.53], [-5.82, -3.36, 23.05], [-5.82, 1.1, 6.81], [-7.76, 2.22, 7.38], [-5.8, 3.35, 9.2], [-5.82, 1.11, 10.41], [-7.74, 2.24, 11.59], [-5.81, 3.35, 13.44], [-5.81, 1.12, 14.01], [-5.81, 3.35, 15.89], [-5.81, 1.12, 16.46], [-7.74, 2.24, 18.31], [-7.71, 0.01, 19.5], [-5.78, 0.82, 20.8], [-7.75, 2.16, 22.59], [-7.72, -0.11, 23.27], [-1.95, 1.1, 6.81], [-3.89, 2.22, 7.38], [-1.93, 3.35, 9.2], [-1.95, 1.11, 10.41], [-3.87, 2.24, 11.59], [-1.94, 3.35, 13.44], [-1.94, 1.12, 14.01], [-1.94, 3.35, 15.89], [-1.94, 1.12, 16.46], [-3.87, 2.24, 18.31], [-3.88, -0.04, 19.47], [-2.0, 1.07, 20.83], [-3.8, 2.23, 22.48], [-3.74, 0.07, 23.27], [-3.89, 4.46, 6.81], [-5.82, 5.57, 7.38], [-3.87, 6.7, 9.2], [-3.89, 4.46, 10.41], [-5.81, 5.59, 11.59], [-3.87, 6.71, 13.44], [-3.87, 4.47, 14.01], [-3.87, 6.71, 15.89], [-3.87, 4.47, 16.46], [-5.81, 5.59, 18.31], [-5.81, 3.41, 19.71], [-3.73, 4.36, 20.51], [-5.77, 5.62, 22.69], [-5.84, 3.4, 22.19], [-7.76, 4.46, 6.81], [-7.76, -4.49, 7.38], [-5.8, -3.36, 9.2], [-7.76, 4.46, 10.41], [-7.74, -4.47, 11.59], [-5.81, -3.35, 13.44], [-7.74, 4.47, 14.01], [-5.81, -3.35, 15.89], [-7.74, 4.47, 16.46], [-7.74, -4.47, 18.31], [-9.61, 3.33, 19.46], [-7.94, 4.62, 20.6], [-7.72, -4.44, 22.36], [-7.68, -6.62, 23.05], [-7.76, -2.25, 6.81], [-1.95, 5.57, 7.38], [-7.74, -0.0, 9.2], [-7.76, -2.25, 10.41], [-1.94, 5.59, 11.59], [-7.74, -0.0, 13.44], [-7.74, -2.24, 14.01], [-7.74, -0.0, 15.89], [-7.74, -2.24, 16.46], [-1.94, 5.59, 18.31], [-1.96, 3.36, 19.4], [-7.84, -2.2, 20.75], [-1.87, 5.57, 22.49], [-1.9, 3.35, 23.01], [-1.95, 7.81, 6.81], [-1.95, -1.13, 7.38], [-9.67, 3.35, 9.2], [-1.95, 7.81, 10.41], [-1.94, -1.12, 11.59], [-0.0, -0.0, 13.44], [-1.94, 7.82, 14.01], [-0.0, -0.0, 15.89], [-1.94, 7.82, 16.46], [-1.94, -1.12, 18.31], [-3.9, 6.62, 19.65], [-9.27, 1.3, 20.81], [-1.86, -1.05, 22.55], [-3.87, 6.75, 22.02], [-9.12, 2.49, 33.98], [-5.29, 5.81, 34.15], [-2.3, 6.4, 34.15], [-2.37, -1.37, 34.15], [-2.69, 0.26, 31.95], [-2.69, 8.07, 31.92], [-3.63, -2.55, 31.92], [-7.52, -5.87, 31.93], [-3.97, 6.96, 29.75], [-7.84, 3.61, 29.75], [-1.06, -0.3, 29.75], [-8.81, 0.82, 29.75], [-9.3, 2.53, 27.59], [-5.17, 5.89, 27.59], [-2.31, 6.31, 27.5], [-2.33, -1.4, 27.51], [-3.16, 0.31, 25.16], [-2.61, 7.87, 25.25], [-7.63, 2.22, 25.59], [-0.18, 0.62, 25.2], [-3.32, 3.61, 33.98], [-7.23, 0.22, 34.15], [-4.24, 0.81, 34.15], [-6.24, 3.1, 34.15], [-6.56, 4.73, 31.95], [-4.63, 2.48, 31.92], [-7.5, 1.93, 31.92], [-3.64, 5.3, 31.93], [-5.9, 1.38, 29.75], [-2.03, 4.73, 29.75], [-4.93, 4.17, 29.75], [-3.0, 1.93, 29.75], [-3.2, 3.63, 27.52], [-7.23, 0.29, 27.59], [-4.28, 0.87, 27.55], [-6.16, 3.03, 27.69], [-6.48, 4.68, 25.61], [-4.72, 2.67, 25.37], [-1.81, 3.12, 25.22], [-3.72, 5.28, 25.16], [-5.25, -1.98, 33.98], [-1.42, 1.34, 34.15], [-6.17, -4.78, 34.15], [-8.18, -2.49, 34.15], [-8.5, -0.86, 31.95], [-6.56, -3.1, 31.92], [-1.69, 3.04, 31.92], [-5.58, -0.29, 31.93], [-7.84, -4.21, 29.75], [-3.97, -0.86, 29.75], [-6.87, -1.42, 29.75], [-4.93, -3.65, 29.75], [-5.29, -2.25, 27.59], [-1.47, 1.4, 27.45], [-6.36, -4.85, 27.53], [-8.1, -2.53, 27.38], [-8.14, -0.39, 25.16], [-6.35, -3.41, 25.21], [-3.53, -2.56, 25.27], [-5.56, -0.63, 25.63]], "relaxed_positions_A": [[-3.89, -2.25, 6.81], [-5.82, -1.13, 7.38], [-3.87, -0.0, 9.2], [-3.89, -2.25, 10.41], [-5.81, -1.12, 11.59], [-3.87, 0.0, 13.44], [-3.87, -2.24, 14.01], [-3.87, 0.0, 15.89], [-3.87, -2.24, 16.46], [-5.81, -1.12, 18.31], [-5.82, -3.34, 19.48], [-4.07, -2.12, 20.72], [-5.74, -1.1, 22.51], [-5.84, -3.36, 23.04], [-5.82, 1.1, 6.81], [-7.76, 2.22, 7.38], [-5.8, 3.35, 9.2], [-5.82, 1.11, 10.41], [-7.74, 2.24, 11.59], [-5.81, 3.35, 13.44], [-5.81, 1.12, 14.01], [-5.81, 3.35, 15.89], [-5.81, 1.12, 16.46], [-7.74, 2.24, 18.31], [-7.71, 0.0, 19.46], [-5.79, 0.86, 20.78], [-7.77, 2.17, 22.5], [-7.71, -0.08, 23.24], [-1.95, 1.1, 6.81], [-3.89, 2.22, 7.38], [-1.93, 3.35, 9.2], [-1.95, 1.11, 10.41], [-3.87, 2.24, 11.59], [-1.94, 3.35, 13.44], [-1.94, 1.12, 14.01], [-1.94, 3.35, 15.89], [-1.94, 1.12, 16.46], [-3.87, 2.24, 18.31], [-3.89, -0.03, 19.45], [-1.98, 1.05, 20.82], [-3.85, 2.21, 22.47], [-3.79, 0.03, 23.28], [-3.89, 4.46, 6.81], [-5.82, 5.57, 7.38], [-3.87, 6.7, 9.2], [-3.89, 4.46, 10.41], [-5.81, 5.59, 11.59], [-3.87, 6.71, 13.44], [-3.87, 4.47, 14.01], [-3.87, 6.71, 15.89], [-3.87, 4.47, 16.46], [-5.81, 5.59, 18.31], [-5.8, 3.4, 19.61], [-3.79, 4.4, 20.5], [-5.79, 5.61, 22.58], [-5.83, 3.35, 22.32], [-7.76, 4.46, 6.81], [-7.76, -4.49, 7.38], [-5.8, -3.36, 9.2], [-7.76, 4.46, 10.41], [-7.74, -4.47, 11.59], [-5.81, -3.35, 13.44], [-7.74, 4.47, 14.01], [-5.81, -3.35, 15.89], [-7.74, 4.47, 16.46], [-7.74, -4.47, 18.31], [-9.64, 3.35, 19.46], [-7.87, 4.57, 20.62], [-7.75, -4.44, 22.38], [-7.71, -6.64, 23.07], [-7.76, -2.25, 6.81], [-1.95, 5.57, 7.38], [-7.74, -0.0, 9.2], [-7.76, -2.25, 10.41], [-1.94, 5.59, 11.59], [-7.74, 0.0, 13.44], [-7.74, -2.24, 14.01], [-7.74, 0.0, 15.89], [-7.74, -2.24, 16.46], [-1.94, 5.59, 18.31], [-1.97, 3.38, 19.44], [-7.78, -2.2, 20.75], [-1.89, 5.59, 22.49], [-1.93, 3.36, 22.99], [-1.95, 7.81, 6.81], [-1.95, -1.13, 7.38], [-9.67, 3.35, 9.2], [-1.95, 7.81, 10.41], [-1.94, -1.12, 11.59], [0.0, 0.0, 13.44], [-1.94, 7.82, 14.01], [0.0, 0.0, 15.89], [-1.94, 7.82, 16.46], [-1.94, -1.12, 18.31], [-3.88, 6.67, 19.61], [-9.39, 1.24, 20.77], [-1.9, -1.07, 22.5], [-3.85, 6.72, 22.13], [-9.1, 2.52, 33.99], [-5.27, 5.84, 34.16], [-2.28, 6.43, 34.17], [-2.35, -1.34, 34.17], [-2.67, 0.28, 31.96], [-2.67, 8.1, 31.94], [-3.61, -2.52, 31.94], [-7.5, -5.85, 31.94], [-3.95, 6.99, 29.76], [-7.82, 3.64, 29.76], [-1.04, -0.27, 29.76], [-8.79, 0.84, 29.76], [-9.33, 2.55, 27.6], [-5.07, 6.0, 27.69], [-2.21, 6.28, 27.51], [-2.34, -1.27, 27.49], [-3.22, 0.32, 25.15], [-2.56, 7.89, 25.32], [-7.65, 2.43, 25.59], [-0.3, 0.64, 25.2], [-3.3, 3.64, 33.99], [-7.21, 0.25, 34.16], [-4.22, 0.84, 34.17], [-6.22, 3.13, 34.17], [-6.54, 4.76, 31.96], [-4.61, 2.51, 31.94], [-7.48, 1.95, 31.94], [-3.62, 5.33, 31.94], [-5.88, 1.4, 29.76], [-2.01, 4.76, 29.76], [-4.91, 4.2, 29.76], [-2.98, 1.96, 29.76], [-3.1, 3.67, 27.55], [-7.21, 0.37, 27.58], [-4.24, 0.91, 27.54], [-6.15, 3.04, 27.72], [-6.33, 4.79, 25.72], [-4.69, 2.72, 25.44], [-1.86, 3.13, 25.22], [-3.7, 5.31, 25.25], [-5.23, -1.95, 33.99], [-1.4, 1.36, 34.16], [-6.15, -4.75, 34.17], [-8.16, -2.46, 34.17], [-8.48, -0.83, 31.96], [-6.54, -3.08, 31.94], [-1.67, 3.07, 31.94], [-5.56, -0.26, 31.94], [-7.82, -4.19, 29.76], [-3.95, -0.83, 29.76], [-6.85, -1.39, 29.76], [-4.91, -3.63, 29.76], [-5.24, -2.33, 27.63], [-1.4, 1.5, 27.51], [-6.32, -4.88, 27.52], [-7.97, -2.47, 27.28], [-8.03, -0.18, 25.15], [-6.29, -3.45, 25.19], [-3.49, -2.57, 25.3], [-5.54, -0.73, 25.73]], "largest_force_eV_per_A": 0.076}, "run_times": ["structure search with the learned potential PET-MAD and D3 (158 atoms): 287 s on 16 vCPUs (AMD EPYC).", "r²SCAN+rVV10 potentials and edges of a bulk crystal in our DFT code (7 atoms): 6 s on 16 vCPUs (AMD EPYC).", "HSE06 band edges of a bulk crystal in our DFT code (7 atoms): 7 s on 16 vCPUs (AMD EPYC).", "r²SCAN+rVV10 relaxation of a slab in our DFT code, 3 runs (60 to 158 atoms): 64 to 1,511 s each on 16 vCPUs (Intel Xeon).", "r²SCAN+rVV10 single point of a slab in our DFT code, 3 runs (60 to 158 atoms): 116 to 1,145 s each on 16 vCPUs (Intel Xeon)."]}